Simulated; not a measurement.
{"formula": "YMo6Se4S4", "space_group": "P1", "property": "orbital make-up of the electronic states", "method": {"name": "r²SCAN, with Löwdin's projections of the states", "program": "our DFT code", "known_error": "In our tests on 61 crystals, our DFT code and VASP agreed within 0.05 eV on a centre and 1 point on a share nine times in ten, but another choice of orbitals often changes a share by 10 to 60% of itself, and typically moves a centre by 0.1 eV, or by 0.3 for an early metal's d and 0.7 for a metal's p."}, "notes": ["Our DFT code projects the states on free atoms' orbitals, made orthogonal by Löwdin's method, and our own script averages over energy, so counts and shares are approximate.", "A shell's centre is the mean energy of the middle 80% of its filled states, over all its element's atoms, and its marks are the means around their 10% and 90% points. Its count includes its share of the bonds, so a formally empty shell has one too.", "Energies are from the Fermi level, and states are counted down to −17 eV. A shell may have gaps between its marks, so its centre is a mean and needn't be a level. Weight in a distant band can pull a mark far out, and the centre too.", "Densities of states are of both spins, and are converged to about 5%, except beside narrow peaks and in dips. Those at the Fermi level are averaged over about 0.1 eV, so beside a steep edge they take in its tail.", "The rest of the states lies in shells that aren't named, such as most elements' outer s, or in no orbital, as between the atoms. Most metals' empty p shells aren't projected on, so their neighbours' counts and shares take in part of that weight.", "The d shell of Y is wide enough to take in part of the neighbours' states, so its weight in the filled states and at the Fermi level can be too high.", "These states are calculated without spin–orbit coupling, which would split Se 4p."], "caution": "The crystal's structure or ground state is in some doubt; see the notes after the results.", "structure": {"cell": {"a": 6.652, "b": 6.641, "c": 6.747, "alpha": 94.24, "beta": 90.98, "gamma": 88.46}, "sites": [["Y", "1a", 0, 0, 0], ["Mo", "1a", 0.2031, 0.6204, 0.3751], ["Mo", "1a", 0.3878, 0.4916, 0.6923], ["Mo", "1a", 0.4123, 0.2714, 0.3449], ["Mo", "1a", 0.5227, 0.8067, 0.5198], ["Mo", "1a", 0.5457, 0.5866, 0.1693], ["Mo", "1a", 0.7389, 0.4555, 0.4856], ["Se", "1a", 0.2105, 0.4021, 0.0403], ["Se", "1a", 0.6092, 0.1714, 0.6764], ["Se", "1a", 0.724, 0.6739, 0.8187], ["Se", "1a", 0.8433, 0.7896, 0.3175], ["S", "1a", 0.1035, 0.3168, 0.5373], ["S", "1a", 0.2087, 0.8172, 0.6944], ["S", "1a", 0.3449, 0.9029, 0.2042], ["S", "1a", 0.7255, 0.2656, 0.1667]], "relaxed_in": "r²SCAN", "starting_structure": "a guess, made by putting other elements into another crystal's structure, and relaxing or resizing it with learned potentials"}, "values": {"filled_shells": {"Y 4d": {"electrons_per_atom": 1.7, "centre_eV": null, "lower_mark_eV": null, "upper_mark_eV": -0.8}, "Mo 4d": {"electrons_per_atom": 5.2, "centre_eV": -2.52, "lower_mark_eV": -6.5, "upper_mark_eV": -0.5}, "Se 4p": {"electrons_per_atom": 4.4, "centre_eV": -3.55, "lower_mark_eV": -5.6, "upper_mark_eV": -1.4}, "S 3p": {"electrons_per_atom": 4.5, "centre_eV": -3.89, "lower_mark_eV": -5.7, "upper_mark_eV": -1.5}}, "states_at_the_fermi_level_per_eV_per_atom": 0.5, "mean_states_per_eV_per_atom_in_ranges_from_the_fermi_level": {"−1.5 to 0 eV": 0.75, "−0.3 to 0 eV": 0.61, "0 to 0.3 eV": 0.23, "0 to 1.5 eV": 0.096}, "shares_at_the_fermi_level_percent": {"Mo 4d": 67, "Se 4p": 13, "S 3p": 13, "Y 4d": 2, "the rest": 4}, "states_at_the_fermi_level_per_eV_per_atom_of_its_element": {"Y 4d": 0.16, "Mo 4d": 0.84, "Se 4p": 0.25, "S 3p": 0.24}}, "ground_state": {"method": "r²SCAN", "program": "our DFT code", "energy_above_hull_meV_per_atom": 0, "magnetic_order": "none"}, "notes_on_the_results": {"notes": ["Part of Y 4d lies far down, among the s bands, which pull its lower mark down to −12.0 eV, and can pull its centre too, which comes out at −4.28 eV, so neither is given as a value.", "Within 1.5 eV of the Fermi level the density of states, per eV and atom and averaged over about 0.1 eV, is highest (1.10) at −1.30 eV. It stays above half of that from −1.48 to −0.48 eV. Unaveraged, it is under 0.002, as in a gap or a very light band, from about +0.18 to +1.33 eV.", "The remaining notes are on the crystal's structure and ground state.", "The crystal's relaxation moved far from the starting structure.", "The ground state's Fermi level lies about 0.2 eV below a gap of about 1.1 eV, with 1 hole between them for every 15 atoms."]}, "run_times": {"this_property": ["Our DFT code, r²SCAN single point with density of states (15 atoms, 6×6×6 k-mesh, 10×10×10 k-mesh for the density of states): 2.9 min on 16 vCPUs (AMD EPYC)."]}}